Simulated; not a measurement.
{"property": "local vibrational modes of a defect", "host": "silicon", "formula": "Si", "defect": "N on a site of Si paired with S on a site of Si", "symbol": "N_Si–S_Si", "charge": "0", "space_group_of_the_host": "Fd-3m", "series": ["Local modes of N on a site of Si paired with another defect, in silicon", "Local modes of N_Si–S_Si in silicon, by charge", "Local modes of N_Si–S_Si(0) across hosts"], "method": "Every value is calculated by DFT, and not measured, in the plane-wave PAW program VASP 6.6.1, and is in the meta-GGA r²SCAN unless it's under another method's name. The cell has 216 sites, on the lattice of r²SCAN in our DFT code, with one mean-value k-point, a cutoff of 500 eV and the PAW files N_GW_new, S_GW and Si. Each run began with a rough one in PBEsol. The form and spin that it starts from were the lowest at this charge in HSE06, in a search of many sites, shapes and spins in our DFT code, on an earlier build, in which this charge is stable for some Fermi levels. That leaves out states whose carrier spreads into the host's bands. Such a search misses a lower form in about 4% of cases. r²SCAN relaxed that start, and moved each light atom (N#2 and S#1) by ±0.02 Å along three axes. The other force constants began as the perfect supercell's in r²SCAN, with guessed springs for new bonds. Those that a local mode needs were then calculated, by further moves along it, until at least 95% of it lay along calculated moves. That analysis is by our own code. To compare methods, r²SCAN, the screened hybrid HSE06 and the GGAs PBEsol and RPBE were each set to relax the defect in a cell of 64 sites with one k-point, and to move it there along the highest of those modes, up to three (only the highest of a degenerate set), allowing for a small change in their shape. All keep that one lattice. Each method's own would change its values. There is no dispersion term, spin–orbit coupling, temperature or zero-point expansion of the lattice.", "lab_check": "For modes of heavier atoms, r²SCAN passed a check against 45 measured lines in semiconductors, with none in an oxide. It found no mode for one. Its harmonic values of the rest were 2.0% off on average and 9% at worst, and its changes between defects in one host were 8% off, with the right sign in 269 of the 270 that were over 3%. HSE06 was about 2% off, and PBEsol and RPBE 3 to 4% too low. Over both H and heavier atoms, 45 isotope shifts were 4.6% off. Most of the measured lines were read in abstracts, reviews and tables, and no mode in a gap of the host's bands was among them.", "known_error": "In four defects in silicon, a 2×2×2 k-mesh changed the local modes in this cell by at most 1.3%. But it changed the two of H beside Pt by 6% and 25%, and H beside Ag didn't converge on it, so a defect with a deep level and a soft bond can be much further off. Harder PAW files at 950 eV changed 115 defects' modes by 0.5% on average and 7% at most. Moving every atom changed three defects' by at most 0.2%. A mode near a band's edge can count as local in one cell and not in another, and one can be missed if it's weakly localised, above all in a gap, or if it lies mostly on a displaced neighbour. Under 1,000 cm⁻¹ HSE06's values, which come from its forces, are now and then rough. ", "definitions": "A local mode here lies outside the perfect crystal's phonon bands (over 1% above their top, or in a gap and 2.5% clear of them), and has at least 30% of its kinetic energy on the light atoms and their neighbours. The defect's other atoms may have modes of their own, which are given apart, and only where they were calculated and lie over 2% above the bands. The point group is that of the atoms within about 3 Å of the defect, to 0.05 Å. Modes that it makes degenerate are given as one, at their mean, since the cell's shape and its k-points can split them, and can lower the point group too. Wavenumbers are harmonic unless they're called anharmonic, and are for each element's commonest isotope. Whether a mode shows in infrared absorption or Raman scattering isn't calculated. A light atom's force constants and own wavenumbers are with every other atom held, along its three principal axes, and aren't lines of a spectrum. Its quartiles are those of the wavenumbers among which its kinetic energy along that axis is shared once all atoms move. Inside the host's bands these are rough, since they rest mostly on the perfect crystal's force constants, and are no sharp lines. A small v is a vacancy.", "notes": ["In the search this charge was stable over less than 0.15 eV of Fermi levels in HSE06, so it may not occur in equilibrium."], "structure_in_r²SCAN": {"shape": "One S lies on a 4-fold site of Si, with 3 Si at 2.31 to 2.32 Å. One N lies 0.65 Å from a 4-fold site of Si, with 3 Si at 1.83 Å. Those two atoms are 3.26 Å apart.", "point_group": "C3v", "atoms_Å": {"S#1": "0.000 0.000 0.000", "N#2": "-1.880 -1.879 1.879", "Si#3": "-2.736 -0.507 2.736", "Si#4": "-0.507 -2.736 2.737", "Si#5": "-2.739 -2.738 0.507", "Si#6": "1.278 -1.446 -1.278", "Si#7": "-1.448 1.278 -1.279", "Si#8": "1.280 1.279 1.446"}, "largest_force_left_eV/Å": 0.009}, "electrons_in_r²SCAN": {"net_spin_μB": 1, "least_gap_within_one_spin_at_the_k_point_eV": 0.28, "energies_of_other_net_spins_above_it_unrelaxed_with_64_sites_and_one_k_point_eV": {"3 μB": 1.38}}, "top_of_the_host's_phonon_bands_in_r²SCAN": "519 cm⁻¹, from the force constants of a perfect cell of 216 sites.", "local_modes": [{"r²SCAN_wavenumber_cm⁻¹": 673, "degeneracy": 2, "split_in_this_cell_into_cm⁻¹": [674, 673], "lies": "30% above the host's phonon bands", "shares_of_its_kinetic_energy": {"N#2": 0.78, "Si#3": 0.07, "Si#4": 0.07, "Si#5": 0.07}, "isotopes_in_r²SCAN": [{"change": "¹⁵N in place of ¹⁴N at N#2", "wavenumber_cm⁻¹": 656, "shift_cm⁻¹": -17.7}], "by_method_with_64_sites_and_one_k_point_cm⁻¹": {"r²SCAN": 667, "HSE06": 685, "PBEsol": 670, "RPBE": 654}, "methods'_range_as_%_of_their_mean": 4.7}], "light_atoms_in_r²SCAN": [{"atom": "N#2", "neighbours_Å": {"Si#3": 1.831, "Si#4": 1.831, "Si#5": 1.832}, "principal_axes": [{"axis": "0.40 -0.82 -0.42", "force_constant_eV/Å²": 19.1, "own_wavenumber_cm⁻¹": 609, "quartiles_cm⁻¹": [670, 670, 670]}, {"axis": "0.71 -0.01 0.70", "force_constant_eV/Å²": 19.1, "own_wavenumber_cm⁻¹": 609, "quartiles_cm⁻¹": [670, 670, 670]}, {"axis": "-0.58 -0.58 0.58", "force_constant_eV/Å²": 6.16, "own_wavenumber_cm⁻¹": 346, "quartiles_cm⁻¹": [280, 350, 390]}]}, {"atom": "S#1", "neighbours_Å": {"Si#6": 2.315, "Si#7": 2.316, "Si#8": 2.317}, "principal_axes": [{"axis": "0.47 -0.81 -0.35", "force_constant_eV/Å²": 8.24, "own_wavenumber_cm⁻¹": 265, "quartiles_cm⁻¹": [180, 290, 310]}, {"axis": "0.67 0.07 0.74", "force_constant_eV/Å²": 8.1, "own_wavenumber_cm⁻¹": 262, "quartiles_cm⁻¹": [180, 280, 310]}, {"axis": "-0.57 -0.58 0.57", "force_constant_eV/Å²": 5.1, "own_wavenumber_cm⁻¹": 208, "quartiles_cm⁻¹": [140, 170, 230]}]}], "bonds_by_method_with_64_sites_and_one_k_point_Å": {"mean from N#2 to Si#3, Si#4 and Si#5": {"r²SCAN": 1.833, "HSE06": 1.829, "PBEsol": 1.83, "RPBE": 1.841}, "mean from S#1 to Si#6, Si#7 and Si#8": {"r²SCAN": 2.317, "HSE06": 2.312, "PBEsol": 2.314, "RPBE": 2.32}}, "host_crystal": {"primitive_cell_Å": ["0.0000 2.7221 -2.7221", "-2.7221 -2.7221 0.0000", "0.0000 2.7221 2.7221"], "supercell_matrices": {"216 sites": [[-3, -6, -3], [-3, 0, 3], [-3, 0, -3]], "64 sites": [[-2, -4, -2], [-2, 0, 2], [-2, 0, -2]]}}, "run_times": ["r²SCAN relaxation, force constants and local modes, in VASP, in the main cell (216 atoms): 7,388 s on 32 vCPUs (Intel Xeon).", "r²SCAN relaxation and displacements, in VASP, in the small cell (64 atoms): 438 s on 16 vCPUs (Intel Xeon).", "HSE06 relaxation and displacements, in VASP, in the small cell (64 atoms): 844 s on 32 vCPUs (AMD EPYC).", "PBEsol relaxation and displacements, in VASP, in the small cell (64 atoms): 132 s on 16 vCPUs (AMD EPYC).", "RPBE relaxation and displacements, in VASP, in the small cell (64 atoms): 715 s on 16 vCPUs (AMD EPYC).", "r²SCAN single point at another spin, in VASP, in the small cell (64 atoms): 100 s on 16 vCPUs (AMD EPYC)."]}